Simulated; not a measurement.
{"series": "Adsorption of compounds of Ga on hydroxylated α-Al₂O₃(0001), with 15.3 bridging OH per nm²", "what_changes": "the ligands", "about": "These values are gathered from the members' own records, and the series may have further members that aren't given here. A pair of members is compared in the methods that have both. The methods disagree on it if two put it in opposite orders, each by more than any stated margin, and it's otherwise too close to tell if one is within that margin. Signs are counted likewise. A percentage is null where the mean size is within the margin. Agreement between methods doesn't show that they're right.", "quantities": [{"quantity": "adsorption energy, in eV", "methods_and_checks": ["Plane-wave PAW DFT, with one adsorbate in a periodic slab's cell. A learned potential proposed the poses, r²SCAN+rVV10 relaxed the best, and the other functionals took its lowest structure, which they relaxed again on metals and left as it was elsewhere, so another form may be lower in them. Each value is for the lowest structure found in which the adsorbate stays whole, counted from the clean slab and the free adsorbate, and is negative for binding. A member that reacted in every start, or in effect in its lowest structure, is missing. Reactions weren't searched for and no barrier was calculated, so a member with no remark on a lower product may be only metastable too. Members can also differ in their cell, as each one's coverage shows, and unlike surfaces in their slab's thickness and in how fully they're ended."], "members": [{"member": "GaF3", "note": "0.7 per nm²; Ga bonded to the surface's O at 1.89 Å, hydrogen-bonded; its class is unchecked against measurements", "r²SCAN+rVV10": -2.69, "rev-vdW-DF2": -2.34, "RPBE-D3": -2.22, "HSE06-D3": -2.62, "ωB97M-V": -2.6}, {"member": "GaCl3", "note": "0.7 per nm²; Ga bonded to the surface's O at 2.14 Å, hydrogen-bonded; counted from the monomer, though its vapour can be largely dimers; its class is unchecked against measurements", "r²SCAN+rVV10": -2.24, "rev-vdW-DF2": -1.92, "RPBE-D3": -1.74, "HSE06-D3": -2.35, "ωB97M-V": -2.2}, {"member": "GaBr3", "note": "0.7 per nm²; Ga bonded to the surface's O at 2.11 Å, hydrogen-bonded; counted from the monomer, though its vapour can be largely dimers; its class is unchecked against measurements", "r²SCAN+rVV10": -2.09, "rev-vdW-DF2": -1.77, "RPBE-D3": -1.65, "HSE06-D3": -2.29, "ωB97M-V": -2.05}, {"member": "GaI3", "note": "0.7 per nm²; Ga bonded to the surface's O at 2.11 Å, hydrogen-bonded; counted from the monomer, though its vapour can be largely dimers; its class is unchecked against measurements", "r²SCAN+rVV10": -1.91, "rev-vdW-DF2": -1.6, "RPBE-D3": -1.52, "HSE06-D3": -2.27, "ωB97M-V": -1.95}, {"member": "GaMe2Cl", "note": "0.7 per nm²; Ga bonded to the surface's O at 2.06 Å, hydrogen-bonded; counted from the monomer, though its vapour can be largely dimers; its class is unchecked against measurements", "r²SCAN+rVV10": -1.51, "rev-vdW-DF2": -1.3, "RPBE-D3": -1.29, "HSE06-D3": -1.6, "ωB97M-V": -1.48}, {"member": "GaMe3", "note": "0.7 per nm²; Ga bonded to the surface's O at 2.12 Å; its class is unchecked against measurements", "r²SCAN+rVV10": -1.2, "rev-vdW-DF2": -0.99, "RPBE-D3": -1.0, "HSE06-D3": -1.24, "ωB97M-V": -1.2}, {"member": "GaMe2(OiPr)", "note": "0.7 per nm²; Ga bonded to the surface's O at 2.04 Å, hydrogen-bonded; counted from the monomer, though its vapour can be largely dimers; its class is unchecked against measurements", "r²SCAN+rVV10": -1.82, "rev-vdW-DF2": -1.57, "RPBE-D3": -1.55, "HSE06-D3": -1.91, "ωB97M-V": -1.8}, {"member": "GaEt3", "note": "0.7 per nm²; Ga bonded to the surface's O at 2.13 Å; its class is unchecked against measurements", "r²SCAN+rVV10": -1.29, "rev-vdW-DF2": -1.05, "RPBE-D3": -1.14, "HSE06-D3": -1.35, "ωB97M-V": -1.33}, {"member": "Ga(NMe2)3", "note": "0.7 per nm²; Ga bonded to the surface's O at 2.04 Å, hydrogen-bonded; counted from the monomer, though its vapour can be largely dimers; its class is unchecked against measurements", "r²SCAN+rVV10": -1.61, "rev-vdW-DF2": -1.42, "RPBE-D3": -1.55, "HSE06-D3": -1.72, "ωB97M-V": -1.59}, {"member": "Ga(iPr)3", "note": "0.7 per nm²; Ga bonded to the surface's O at 2.28 Å; its class is unchecked against measurements", "r²SCAN+rVV10": -1.13, "rev-vdW-DF2": -0.88, "RPBE-D3": -1.03, "HSE06-D3": -1.19, "ωB97M-V": -1.22}, {"member": "Ga(tBu)3", "note": "0.7 per nm²; no bond to the surface; its class is unchecked against measurements", "r²SCAN+rVV10": -0.92, "rev-vdW-DF2": -0.79, "RPBE-D3": -0.98, "HSE06-D3": -1.08, "ωB97M-V": -1.0}, {"member": "Ga(acac)3", "note": "0.7 per nm²; Ga bonded to the surface's O at 2.01 Å, hydrogen-bonded, with 1 Ga–O bond much stretched; its class is unchecked against measurements; its own record has a doubt", "r²SCAN+rVV10": -1.56, "rev-vdW-DF2": -1.38, "RPBE-D3": -1.51, "HSE06-D3": -1.72, "ωB97M-V": -1.75}, {"member": "Ga(NEt2)3", "note": "0.7 per nm²; Ga bonded to the surface's O at 2.07 Å, hydrogen-bonded; counted from the monomer, though its vapour can be largely dimers; its class is unchecked against measurements", "r²SCAN+rVV10": -1.43, "rev-vdW-DF2": -1.12, "RPBE-D3": -1.31, "HSE06-D3": -1.53, "ωB97M-V": -1.54}], "agreement": {"margin": 0.05, "all methods": {"on_each_member's_sign": {"agree": 13, "disagree": 0}, "on_each_pair's_order": {"agree": 65, "disagree": 1, "too_close_to_tell": 12}}, "rev-vdW-DF2 against r²SCAN+rVV10": {"on_each_member's_sign": {"agree": 13, "disagree": 0}, "on_each_pair's_order": {"agree": 75, "disagree": 0, "too_close_to_tell": 3}, "mean_difference": 0.252, "mean_absolute_difference_as_percent_of_the_mean_size": 15.3, "mean_absolute_difference_in_changes_between_members_as_percent_of_their_mean_size": 13.6}, "RPBE-D3 against r²SCAN+rVV10": {"on_each_member's_sign": {"agree": 13, "disagree": 0}, "on_each_pair's_order": {"agree": 67, "disagree": 0, "too_close_to_tell": 11}, "mean_difference": 0.224, "mean_absolute_difference_as_percent_of_the_mean_size": 14.2, "mean_absolute_difference_in_changes_between_members_as_percent_of_their_mean_size": 36.6}, "HSE06-D3 against r²SCAN+rVV10": {"on_each_member's_sign": {"agree": 13, "disagree": 0}, "on_each_pair's_order": {"agree": 74, "disagree": 0, "too_close_to_tell": 4}, "mean_difference": -0.113, "mean_absolute_difference_as_percent_of_the_mean_size": 7.5, "mean_absolute_difference_in_changes_between_members_as_percent_of_their_mean_size": 18.4}, "ωB97M-V against r²SCAN+rVV10": {"on_each_member's_sign": {"agree": 13, "disagree": 0}, "on_each_pair's_order": {"agree": 72, "disagree": 1, "too_close_to_tell": 5}, "mean_difference": -0.0238, "mean_absolute_difference_as_percent_of_the_mean_size": 3.7, "mean_absolute_difference_in_changes_between_members_as_percent_of_their_mean_size": 15.4}}}]}